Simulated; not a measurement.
{"formula": "Na7NbP4", "space_group": "Pmn2_1", "property": "effective masses", "method": {"name": "r²SCAN without spin–orbit coupling or phonons, as the bare bands' conductivity masses, averaged over each edge's carriers at 300 K", "program": "The DFT code and BoltzTraP2 26.3.1", "known_error": "In our tests against HSE06 with spin–orbit coupling, r²SCAN's mean masses were 8% off for the electrons of 12 semiconductors and 13% off for the holes of nine, which were mostly too light."}, "notes": ["A carrier's mass is the harmonic mean over directions.", "The distance to the next band is the least at one k-point, among the states within 0.1 eV of the edge.", "Coordinates of k are in the reciprocal axes of the conventional cell.", "The remaining notes are on the crystal's structure and ground state.", "The gap in r²SCAN is typically 20 to 30% too narrow, by our tests."], "structure": {"cell": {"a": 8.875, "b": 8.145, "c": 7.365}, "sites": [["Na", "2a", 0, 0.0718, 0], ["Na", "2a", 0, 0.3415, 0.3366], ["Na", "2a", 0, 0.9025, 0.4667], ["Na", "4b", 0.227, 0.1708, 0.6528], ["Na", "4b", 0.2447, 0.5637, 0.5148], ["Nb", "2a", 0, 0.6853, 0.8587], ["P", "2a", 0, 0.408, 0.7436], ["P", "2a", 0, 0.6622, 0.1817], ["P", "4b", 0.2233, 0.8358, 0.7658]], "relaxed_in": "r²SCAN", "starting_structure": "a guess, made by putting other elements into another crystal's structure, and relaxing or resizing it with learned potentials"}, "values": {"electron_mass_mₑ": 1.4, "electron_masses_by_direction_mₑ": {"along c": 1.0, "along b": 1.6, "along a": 1.6}, "electron_density_of_states_mass_mₑ": 2.1, "effective_density_of_conduction_states_at_300_K_per_cm3": 7.8e+19, "conduction_bottom_at": "zone-boundary point k = (0.5, 0, 0.5)", "distance_to_the_next_conduction_band_eV": 0.0, "hole_mass_mₑ": 1.4, "hole_masses_by_direction_mₑ": {"along a": 0.69, "along b": 2.4, "along c": 4.0}, "hole_density_of_states_mass_mₑ": 2.6, "effective_density_of_valence_states_at_300_K_per_cm3": 1e+20, "valence_top_at": "near k = (0, 0, 0.19)", "distance_to_the_next_valence_band_eV": 0.0}, "ground_state": {"method": "r²SCAN", "program": "dft", "energy_above_hull_meV_per_atom": 0, "magnetic_order": "none"}, "notes_on_the_results": {"notes": ["Two bands meet at the conduction bottom, to within 5 meV.", "The valence band comes within 0.02 eV of its top at Γ too."]}, "run_times": {"this_property": ["r²SCAN single point with band energies, 6 runs (24 atoms, 3×3×3 k-mesh): from 16 s (bands at 46 k-points) to 51 s (bands at 320 k-points) on 16 vCPUs, summing to 3.5 min.", "r²SCAN single point with band energies (24 atoms, 3×3×3 k-mesh, bands at 1 k-point): 23 s on 4 vCPUs (Intel Xeon).", "BoltzTraP2, band interpolation and Boltzmann transport (24 atoms, 10 bands, 482 irreducible k-points): 16 s on 4 vCPUs (AMD EPYC).", "Together these used 58 vCPU-minutes."]}}